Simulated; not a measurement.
{"series": "Single impacts of Ar on α-quartz SiO₂(0001) with 9.7 geminal silanols per nm², after 9.7 exchanges per nm² of OH for F, along the normal, aimed at a point 0.1 Å from the highest Si atom", "what_changes": "the impact's energy", "about": "These values are gathered from the members' own records, and the series may have further members that aren't given here. A pair of members is compared in the methods that have both. The methods disagree on it if two put it in opposite orders, each by more than any stated margin, and it's otherwise too close to tell if one is within that margin. Signs are counted likewise. A percentage is null where the mean size is within the margin. Agreement between methods doesn't show that they're right.", "quantities": [{"quantity": "the share of its energy that the projectile takes away, in %", "methods_and_checks": ["Each value is from one trajectory of a neutral atom into a slab at rest, by Born–Oppenheimer dynamics in VASP in the functional that is named. It hasn't been checked against measurements. The periodic cells are small, which can change what leaves and the damage. Such cells were tested against much larger ones with Ar, on a learned potential. Where either cell lost an atom off its top, both lost as many in about 70%. The counts of broken bonds differed by 28% of their mean. Bonds are judged by distance."], "members": [{"member": "25 eV", "note": "In r²SCAN: The Ar is reflected, and keeps 0.32 eV (1.3% of its energy). Nothing else leaves within 414 fs. No bond is left broken or new. Its own record lists a doubt.", "r²SCAN": 1.3}, {"member": "50 eV", "note": "In r²SCAN: The Ar is reflected, and keeps 0.79 eV (1.6% of its energy). Nothing else leaves within 367 fs. Once relaxed, atoms of the slab that have moved by over 1 Å: 1 Si, 2 O and 6 F (the deepest began 0.6 Å beneath the host's top). The furthest move is 4.62 Å. Bonds between its remaining atoms that are broken: 2 Si–F. New ones: 2 Si–F and 2 Si–O (1.65 to 1.74 Å).", "r²SCAN": 1.6}]}, {"quantity": "the projectile's greatest depth beneath the host's highest atom, in Å", "methods_and_checks": ["Each value is from one trajectory of a neutral atom into a slab at rest, by Born–Oppenheimer dynamics in VASP in the functional that is named. It hasn't been checked against measurements."], "members": [{"member": "25 eV", "note": "Its own record lists a doubt.", "r²SCAN": -1.29}, {"member": "50 eV", "r²SCAN": -1.0}]}, {"quantity": "the greatest kinetic energy of any of the slab's atoms, in eV", "methods_and_checks": ["Each value is from one trajectory of a neutral atom into a slab at rest, by Born–Oppenheimer dynamics in VASP in the functional that is named. It hasn't been checked against measurements."], "members": [{"member": "25 eV", "note": "Its own record lists a doubt.", "r²SCAN": 10.61}, {"member": "50 eV", "r²SCAN": 18.38}]}, {"quantity": "the potential energy at the step with the greatest force on the projectile, in eV", "methods_and_checks": ["Single points in VASP on structures from one r²SCAN trajectory for each member, counted from the slab at rest and the projectile far away. All the methods share those structures, and what an impact leaves is partly chance, so their agreement doesn't make a jump between members a trend. No such energy has been checked against a measurement."], "members": [{"member": "25 eV", "note": "Its own record lists a doubt.", "r²SCAN": 6.76, "r²SCAN+rVV10": 6.66, "PBEsol": 6.41, "RPBE": 7.13}, {"member": "50 eV", "r²SCAN": 14.89, "r²SCAN+rVV10": 14.72, "PBEsol": 14.29, "RPBE": 15.53}], "agreement": {"margin": 0.2, "all methods": {"on_each_member's_sign": {"agree": 2, "disagree": 0}, "on_each_pair's_order": {"agree": 1, "disagree": 0}}, "r²SCAN+rVV10 against r²SCAN": {"on_each_member's_sign": {"agree": 2, "disagree": 0}, "on_each_pair's_order": {"agree": 1, "disagree": 0}, "mean_difference": -0.135, "mean_absolute_difference_as_percent_of_the_mean_size": 1.2, "mean_absolute_difference_in_changes_between_members_as_percent_of_their_mean_size": 0.9}, "PBEsol against r²SCAN": {"on_each_member's_sign": {"agree": 2, "disagree": 0}, "on_each_pair's_order": {"agree": 1, "disagree": 0}, "mean_difference": -0.475, "mean_absolute_difference_as_percent_of_the_mean_size": 4.4, "mean_absolute_difference_in_changes_between_members_as_percent_of_their_mean_size": 3.1}, "RPBE against r²SCAN": {"on_each_member's_sign": {"agree": 2, "disagree": 0}, "on_each_pair's_order": {"agree": 1, "disagree": 0}, "mean_difference": 0.505, "mean_absolute_difference_as_percent_of_the_mean_size": 4.7, "mean_absolute_difference_in_changes_between_members_as_percent_of_their_mean_size": 3.3}}}]}